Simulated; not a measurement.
{"formula": "Ba2GdAlSe5", "space_group": "P-1", "property": "magnetic ordering temperature, exchange couplings and magnons", "method": {"name": "r²SCAN+rVV10 fit to collinear orders' energies, with a classical Monte Carlo", "program": "The DFT code and UppASD 6.0.2", "known_error": "Our tests had too few crystals with such spins to give its error."}, "notes": ["These values belong to the calculated collinear order, which may well not be the real one, and another order would have others.", "The couplings are from the energies of collinear orders, with the relaxed crystal held. 17 runs were made, in cells of up to 36 atoms. The k-meshes have 12 to 24 points.", "The Curie–Weiss temperature is much rougher than an ordering temperature, and can have the wrong sign where couplings compete.", "A coupling's neighbours are the number of such pairs that an atom of its first site has, on average.", "With the same couplings, quantum spins S would have mean-field and Curie–Weiss temperatures (S + 1)/S times as large as these classical ones.", "The model leaves out the spins' dipolar energy, which matters where they order at a few kelvin.", "The remaining notes are on the crystal's structure and ground state.", "The gap in r²SCAN+rVV10 is typically 20 to 30% too narrow, by our tests.", "r²SCAN+rVV10 can choose the wrong magnetic order, or give one to a crystal that really has none."], "caution": "Some of these results are doubtful; see the notes after them.", "structure": {"cell": {"a": 7.296, "b": 8.729, "c": 9.452, "alpha": 103.65, "beta": 102.86, "gamma": 107.56}, "sites": [["Ba", "2i", 0.1312, 0.4759, 0.2907], ["Ba", "2i", 0.1642, 0.9918, 0.2961], ["Gd", "2i", 0.4977, 0.2305, 0.9976], ["Al", "2i", 0.3034, 0.371, 0.6889], ["Se", "2i", -0.009, 0.2409, 0.4938], ["Se", "2i", 0.2018, 0.9102, 0.9452], ["Se", "2i", 0.2086, 0.4061, 0.9231], ["Se", "2i", 0.4804, 0.6478, 0.6861], ["Se", "2i", 0.4881, 0.1875, 0.6829]], "relaxed_in": "r²SCAN+rVV10", "starting_structure": "a guess, made by putting other elements into another crystal's structure, and relaxing or resizing it with learned potentials"}, "values": {"neel_temperature_K": null, "mean_field_temperature_K": null, "curie_weiss_temperature_K": -2.7, "model_keeps_the_order": null, "magnon_bandwidth_meV": null, "mean_spins_with_what_they_induce_μB": {"Gd": 7.0}, "chief_couplings": [{"pair": "Gd–Gd", "distance_Å": 4.04, "neighbours": 1, "spins": "opposed", "J_meV": -0.3}, {"pair": "Gd–Gd", "distance_Å": 4.68, "neighbours": 1, "spins": "opposed", "J_meV": -0.32}, {"pair": "Gd–Gd", "distance_Å": 7.18, "neighbours": 1, "spins": "opposed", "J_meV": -0.04}, {"pair": "Gd–Gd", "distance_Å": 7.3, "neighbours": 2, "spins": "parallel", "J_meV": -0.02}]}, "ground_state": {"method": "r²SCAN+rVV10", "program": "dft", "energy_above_hull_meV_per_atom": 0, "magnetic_order": "antiferromagnetic"}, "notes_on_the_results": {"notes": ["They are fitted to E = −Σ J e·e over pairs of unit vectors, so a positive J favours parallel spins. There are 6 couplings, out to 9.3 Å, which take in those of longer bonds. Of the couplings, 2 are too small to tell from none, and taken as none. The fit misses the energies by 0.01 meV per spin, where those energies span 0.68 meV per spin.", "All of one atom's couplings add up to: Gd +0.62 meV. In such a sum each counts as positive where it favours this order. In the model, parallel spins lie 0.66 meV per spin above this order, with the structure held.", "Cooled in UppASD, the model ends in a spiral or canted state, under 0.01 meV per spin below this order. That gain is 1.5% of the cooled state's energy. In that state the Gd–Gd pairs at 7.18 Å that are opposed in this order have a mean cosine of +1.00, and the Gd–Gd pairs at 7.30 Å that are parallel in this order have a mean cosine of −1.00. The gain is under twice what the fit misses its own energies by, so it doesn't show which state is really lower.", "In a classical Monte Carlo (UppASD) the cooled state orders at 0.17 K, against 2.4 K in mean field. Since that state isn't the collinear order that was calculated, neither of its temperatures is given as a value. In two directions or three the order has next to no stiffness against a slow twist, since its couplings are weak there, or cancel. The Monte Carlo's figure then rests on what little holds the order together, and on the shape of the sample that was simulated, so it isn't given as a value. Whether and where the real crystal orders would also depend on quantum fluctuations and on the anisotropy, which is left out."]}, "run_times": {"this_property": ["r²SCAN+rVV10 single point, 17 runs (spin-polarised): from 12 s to 39 s (both of those: 36 atoms, 12 k-points) on 16 vCPUs, summing to 7.5 min.", "UppASD, classical Heisenberg Monte Carlo temperature scan with the model's ground state (2 spins and 5 couplings per cell, supercells of some thousands of spins): 2.0 min on 16 vCPUs (AMD EPYC).", "Together these used 2.5 vCPU-hours."]}}